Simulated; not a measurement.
{"series": "Interstitials at the coherent twin boundary on (1 1 1) in zinc-blende ZnSe", "what_changes": "the guest", "about": "These values are gathered from the members' own records, and the series may have further members that aren't given here. A pair of members is compared in the methods that have both. The methods disagree on it if two put it in opposite orders, each by more than any stated margin, and it's otherwise too close to tell if one is within that margin. Signs are counted likewise. A percentage is null where the mean size is within the margin. Agreement between methods doesn't show that they're right.", "quantities": [{"quantity": "the segregation energy on the lowest site found in the fault's own layers, in eV", "methods_and_checks": [{"for": ["interstitial H, at a charge of +1", "interstitial Li, at a charge of +1", "interstitial Na, at a charge of +1", "interstitial Cu, at a charge of +1"], "about": "Each energy is against a site far from the fault, and is negative where the fault binds the guest. The fault is polar: in r²SCAN an electron's potential energy steps by +0.006 eV across it, as the height rises towards the cation face. So a positive guest lies 0.006 eV higher anywhere below the fault, until free carriers screen the step. Its energies are shifted to count from the crystal on the other side, with the repeated cell's own field taken out. Every method takes r²SCAN's step, so they agree more than they otherwise would. r²SCAN relaxed a member in our DFT code, with plane waves and PAW, and any other functional is a single point on that structure, scaled to its own volume but for HSE06 and TASK. No segregation energy has been checked against a measurement."}, {"for": ["interstitial He, neutral"], "about": "Each energy is against a site far from the fault, and is negative where the fault binds the guest. r²SCAN relaxed a member in our DFT code, with plane waves and PAW, and any other functional is a single point on that structure, scaled to its own volume but for HSE06 and TASK. No segregation energy has been checked against a measurement."}], "members": [{"member": "interstitial H, at a charge of +1", "r2SCAN": -0.015, "HSE06": -0.01, "PBEsol": -0.017}, {"member": "interstitial He, neutral", "r2SCAN": -0.14, "HSE06": -0.14, "PBEsol": -0.143, "r2SCAN in VASP": -0.136}, {"member": "interstitial Li, at a charge of +1", "r2SCAN": -0.001, "HSE06": 0.0, "PBEsol": -0.001}, {"member": "interstitial Na, at a charge of +1", "r2SCAN": -0.319, "HSE06": -0.319, "PBEsol": -0.316}, {"member": "interstitial Cu, at a charge of +1", "r2SCAN": -0.001, "HSE06": -0.001, "PBEsol": -0.001}], "agreement": {"margin": 0.01, "all methods": {"on_each_member's_sign": {"agree": 2, "disagree": 0, "too_close_to_tell": 3}, "on_each_pair's_order": {"agree": 7, "disagree": 0, "too_close_to_tell": 3}}, "HSE06 against r2SCAN": {"on_each_member's_sign": {"agree": 2, "disagree": 0, "too_close_to_tell": 3}, "on_each_pair's_order": {"agree": 7, "disagree": 0, "too_close_to_tell": 3}, "mean_difference": 0.0012, "mean_absolute_difference_as_percent_of_the_mean_size": 1.3, "mean_absolute_difference_in_changes_between_members_as_percent_of_their_mean_size": 1.4}, "PBEsol against r2SCAN": {"on_each_member's_sign": {"agree": 3, "disagree": 0, "too_close_to_tell": 2}, "on_each_pair's_order": {"agree": 9, "disagree": 0, "too_close_to_tell": 1}, "mean_difference": -0.0004, "mean_absolute_difference_as_percent_of_the_mean_size": 1.7, "mean_absolute_difference_in_changes_between_members_as_percent_of_their_mean_size": 1.8}}}]}